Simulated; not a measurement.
{"formula": "Li4ZnSe3", "space_group": "Cc", "property": "effective masses", "method": {"name": "r²SCAN without spin–orbit coupling or phonons, as the bare bands' conductivity masses, averaged over each edge's carriers at 300 K", "program": "The DFT code and BoltzTraP2 26.3.1", "known_error": "In our tests against HSE06 with spin–orbit coupling, r²SCAN's mean masses were 8% off for the electrons of 12 semiconductors and 13% off for the holes of nine, which were mostly too light."}, "notes": ["A carrier's mass is the harmonic mean over directions.", "The distance to the next band is the least at one k-point, among the states within 0.1 eV of the edge.", "Values are capped at 50 mₑ. A heavier mass is only rough, and the interpolation's noise can make it far too light.", "The remaining notes are on the crystal's structure and ground state.", "The gap in r²SCAN is typically 20 to 30% too narrow, by our tests."], "caution": "The crystal's structure or ground state is in some doubt; see the notes after the results.", "values": {"electron_mass_mₑ": 0.33, "electron_masses_by_direction_mₑ": {"at 3° from c": 0.21, "along b": 0.41, "at 3° from the normal to the bc plane": 0.54}, "electron_density_of_states_mass_mₑ": 0.34, "effective_density_of_conduction_states_at_300_K_per_cm3": 5e+18, "conduction_bottom_at": "Γ", "distance_to_the_next_conduction_band_eV": 0.82, "hole_mass_mₑ": 1.2, "hole_masses_by_direction_mₑ": {"along c": 0.5, "along b": 2.0, "normal to the bc plane": "over 50"}, "hole_density_of_states_mass_mₑ": 2.7, "effective_density_of_valence_states_at_300_K_per_cm3": 1.1e+20, "valence_top_at": "Γ", "distance_to_the_next_valence_band_eV": 0.09}, "structure": {"cell": {"a": 13.261, "b": 6.011, "c": 8.387, "beta": 108.17}, "sites": [["Li", "4a", 0, 0.2528, 0], ["Li", "4a", 0.0007, 0.2495, 0.5409], ["Li", "4a", 0.1584, 0.2339, 0.3506], ["Li", "4a", 0.3159, 0.2488, 0.1604], ["Zn", "4a", 0.3166, 0.235, 0.7188], ["Se", "4a", -0.0181, 0.5298, 0.7612], ["Se", "4a", 0.1618, 0.0111, 0.6053], ["Se", "4a", 0.3317, 0.4825, 0.4328]], "relaxed_in": "r²SCAN", "starting_structure": "a guess, made by putting other elements into a known structure and scaling its cell"}, "ground_state": {"method": "r²SCAN", "program": "dft", "energy_above_hull_meV_per_atom": 56, "magnetic_order": "none"}, "notes_on_the_results": {"notes": ["Holes, whose edge lies at Γ: 0.50 mₑ along c, 2.00 along b and 52 normal to the bc plane, with a harmonic mean of 1.18. Their density-of-states mass, with all bands and valleys, is 2.67 mₑ. At the edge's own wavevector, the next band lies 0.15 eV lower. Among the states within 0.1 eV of the edge, that vertical distance falls to about 0.09 eV.", "The remaining notes are on the crystal's structure and ground state.", "The crystal's relaxation moved far from the starting structure."]}, "run_times": {"this_property": ["r²SCAN single point with band energies, 5 runs (16 atoms, 36 k-points): from 12 s (bands at 58 k-points) to 53 s (bands at 320 k-points) on 16 vCPUs, summing to 2.1 min.", "r²SCAN single point with band energies (16 atoms, 36 k-points, bands at 18 k-points): 22 s on 4 vCPUs (Intel Xeon).", "BoltzTraP2, band interpolation and Boltzmann transport (16 atoms, 4 bands, 590 irreducible k-points): 24 s on 4 vCPUs (AMD EPYC).", "Together these used 37 vCPU-minutes."]}}